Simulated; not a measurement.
{"material": "F-43m AlSb(110) on I-42m Cu₂ZnGeSe₄(101)", "family": "junctions of semiconductors and insulators", "design": {"substrate": "Cu2ZnGeSe4", "film": "AlSb", "fit": 1}, "method": "One abrupt interface between two stoichiometric slabs in vacuum, at 0 K, with the film strained to the substrate. Indices are on the axes of each space group's standard setting. Each crystal was relaxed beforehand in r²SCAN+rVV10 in VASP. The learned potential PET-MAD ranked its faces and endings, and with D3 chose the arrangement, and but for magnetic metals and some other magnets set the film's thinning and inner displacements and each slab's far face, which DFT holds as they are. r²SCAN+rVV10 in our DFT code (PAW, 480 eV, dipole correction) relaxed up to 6 Å on each side of the interface, and the same atoms of each slab alone, for up to three pairs of endings. The values are those of the pair with the highest work of separation less the cost of its two cuts, which is the potential's less what the bare slabs gain in DFT. Band edges are those of the unstrained bulk crystals in HSE06, plus any spin–orbit shift from r²SCAN in VASP, lined up by the atoms' potentials in each slab's middle, and followed to the interface along any field there.", "check_against_measurements": {"summary": "The valence offsets were compared with published measurements on 103 pairs, whatever face was measured, and the conduction offsets on 40, many of them derived from measured gaps. They were 0.91 and 0.93 eV off (root mean square). Half of the valence offsets were within 0.38 eV, but 19 missed by over 1 eV, and the worst by 3.9 eV. Sorted afterwards, those with a face that is said to be made neutral by a partly filled plane, or with a warning of a field, did no better than predicting no change, and those with a gap of over 6 eV were about 1.2 eV off. The work and the dipole are unchecked. About a fifth of the library was added after this comparison: most of its magnets, ordered alloys and semimetals, every crystal of over 24 atoms, and those with Pr, Nd or a noble gas.", "properties": {"valence offset": {"bar": "missed, with a mean error in a change of 0.92 eV, against a bar of 0.35 and 1.76 for predicting no change", "least_change_taken_as_resolved": "0.95 eV"}, "conduction offset": {"bar": "missed, with a mean error in a change of 0.70 eV, against a bar of 0.35 and 1.42 for predicting no change", "least_change_taken_as_resolved": "0.95 eV"}}}, "known_limit": "Our DFT code often warns that a k-mesh, which is shifted off Γ, lacks the crystal's symmetry. For 107 bulk crystals with that warning, the HSE06 gaps were within 0.1 eV of VASP's. Its effect on the slabs is untested.", "warnings": ["Nothing tests how far the two crystals would react in time, or whether this interface could be grown. Other faces, endings or oxygen contents can give very different values."], "substrate": {"formula": "Cu2ZnGeSe4", "space_group": "I-42m", "lattice_lengths_A": [5.562, 5.562, 11.136], "face": "(101)", "cells_in_the_ending": 1, "outer_planes_before_relaxing": "Cu, Se at 0.6 Å, Zn at 1.2 Å, Se at 1.9 Å", "on_the_relaxed_bare_face": "each element's outermost atom lies at a depth of 0.0 Å for Se, 0.8 Å for Cu, 1.5 Å for Zn and 3.6 Å for Ge", "hse06_gap_eV": 0.8, "r2scan_rvv10_gap_without_spin_orbit_coupling_eV": 0.11, "spin_orbit_coupling_included": true, "bare_ionisation_energy_eV": 5.74, "bare_electron_affinity_eV": 4.94}, "film": {"formula": "AlSb", "space_group": "F-43m", "lattice_lengths_A": [6.165, 6.165, 6.165], "face": "(110)", "cells_in_the_ending": 1, "outer_planes_before_relaxing": "AlSb, AlSb at 2.2 Å", "on_the_relaxed_bare_face": "each element's outermost atom lies at a depth of 0.0 Å for Sb and 0.8 Å for Al", "note": "The lattice lengths are the unstrained crystal's, and the bare levels the strained film's.", "hse06_gap_eV": 1.55, "r2scan_rvv10_gap_without_spin_orbit_coupling_eV": 1.45, "spin_orbit_coupling_included": true, "bare_ionisation_energy_eV": 4.97, "bare_electron_affinity_eV": 3.42}, "fit": "4 cells of AlSb(110) on 3 of Cu₂ZnGeSe₄(101), with [1-1-1] along [1-3-1], in 103.8 Å² and 208 atoms; the film is strained by +0.9% and −4.3% in the plane and +0.7% along its normal", "values": {"valence_offset_eV": 0.44, "conduction_offset_eV": 1.2, "work_of_separation_J_per_m2": 0.88, "shortest_distance_across_A": 2.41, "interface_dipole_eV": -0.33, "alignment": "staggered (type II), with the lower conduction edge in Cu₂ZnGeSe₄ and the higher valence edge in AlSb"}, "standard_errors": {"valence_offset_eV": 0.09, "conduction_offset_eV": 0.09, "interface_dipole_eV": 0.08}, "definitions": {"valence_offset_eV": "The film's valence edge less the substrate's.", "conduction_offset_eV": "The film's conduction edge less the substrate's.", "work_of_separation_J_per_m2": "The energy to part the interface into two relaxed slabs, with the film still strained.", "shortest_distance_across_A": "The shortest distance between an atom of the substrate and one of the film.", "interface_dipole_eV": "How far joining raises the film's levels against the substrate's, from where a common vacuum level puts them.", "standard_errors": "Rough allowances for tied endings, a field in a slab, charge in r²SCAN's bands or a semimetal's gap on the k-mesh. They aren't statistical, and leave out the method's own error."}, "search": ["the learned potential PET-MAD, with D3's dispersion, relaxed 32 placings of 2 pairs of endings, and has a work of separation of 0.90 J/m² for this one", "Cu₂ZnGeSe₄ ends, before relaxing and in one cell of its face, in Cu, Se at 0.6 Å, Zn at 1.2 Å, Se at 1.9 Å", "AlSb ends, before relaxing and in one cell of its face, in AlSb, AlSb at 2.2 Å"], "other_endings": ["in the same DFT with Cu₂ZnGeSe₄ ending in Se, Ge at 0.6 Å, Se at 1.2 Å, Cu at 1.8 Å, which ranks 0.00 J/m² behind: valence offset +0.27 eV, conduction offset +1.03 eV, dipole −0.48 eV and work of separation 0.88 J/m², with a bare ionisation energy of 5.72 eV for Cu₂ZnGeSe₄ and Al–Se nearest across (its joined cell's furthest atom, of Al, moved 0.78 Å; less sure, for next to no gap in the joined cell)", "another pair of endings ties with the first, in this ranking or in the potential's alone, so its values could have come first"], "bonding": "shortest distance across 2.41 Å (Al–Se, the film's atom first); contacts within 1.17 times their covalent radii and 0.7 Å of both atoms' shortest: Al–Se 2.9 per nm² at 2.41–2.51 Å, Sb–Cu 2.9 per nm² at 2.46–2.54 Å, Sb–Zn 1.9 per nm² at 2.79–2.81 Å", "structure": {"cell_A": [[8.342, 6.224, 0.0], [-8.342, 6.224, 0.0], [0.0, 0.0, 61.44]], "symbols": "Se Ge Se Cu Se Zn Se Cu Se Ge Se Cu Se Zn Se Cu Se Ge Se Cu Se Zn Se Cu Se Ge Se Cu Se Zn Se Cu Se Ge Se Cu Se Zn Se Cu Se Ge Se Cu Se Zn Se Cu Se Ge Se Cu Se Zn Se Cu Se Ge Se Cu Se Zn Se Cu Se Ge Se Cu Se Zn Se Cu Se Ge Se Cu Se Zn Se Cu Se Ge Se Cu Se Zn Se Cu Se Ge Se Cu Se Zn Se Cu Se Ge Se Cu Se Zn Se Cu Se Ge Se Cu Se Zn Se Cu Se Ge Se Cu Se Zn Se Cu Al Sb Al Sb Al Sb Al Sb Al Sb Al Sb Al Sb Al Sb Al Sb Al Sb Al Sb Al Sb Al Sb Al Sb Al Sb Al Sb Al Sb Al Sb Al Sb Al Sb Al Sb Al Sb Al Sb Al Sb Al Sb Al Sb Al Sb Al Sb Al Sb Al Sb Al Sb Al Sb Al Sb Al Sb Al Sb Al Sb Al Sb Al Sb Al Sb Al Sb Al Sb Al Sb Al Sb Al Sb", "substrate_atoms": 120, "positions_from_the_learned_potential_A": [[-4.39, 5.48, 6.77], [0.41, 7.25, 7.89], [1.46, 9.34, 7.78], [-0.01, 11.12, 8.5], [-1.47, 6.81, 9.22], [2.78, 8.85, 9.8], [-4.11, 4.46, 10.46], [-0.01, 6.27, 11.06], [1.38, 8.1, 11.73], [-0.0, 9.97, 12.32], [-6.98, 5.65, 12.9], [2.78, 7.48, 13.57], [-1.36, 9.3, 14.19], [-5.56, 4.99, 14.81], [1.42, 6.91, 15.44], [-0.0, 8.73, 16.06], [1.36, 10.56, 16.72], [2.78, 6.24, 17.3], [-1.42, 8.13, 17.88], [2.78, 9.97, 18.54], [-4.14, 5.56, 19.16], [-0.0, 7.48, 19.79], [1.42, 9.4, 20.41], [-0.0, 11.21, 21.03], [-1.42, 6.82, 21.7], [2.78, 8.72, 22.27], [-4.2, 4.39, 22.85], [-0.0, 6.23, 23.52], [1.42, 8.04, 24.14], [-0.0, 9.96, 24.76], [-6.92, 5.66, 25.39], [2.69, 7.42, 26.1], [4.12, 9.27, 26.64], [-5.6, 4.91, 27.23], [1.37, 6.83, 28.02], [-0.11, 8.63, 28.57], [1.39, 10.45, 29.11], [-2.46, 6.53, 29.18], [-1.49, 8.1, 30.66], [3.11, 10.05, 30.65], [6.73, 5.48, 6.77], [-5.15, 7.25, 7.89], [-4.1, 9.34, 7.78], [2.77, 4.89, 8.5], [-7.04, 6.81, 9.22], [-2.78, 8.85, 9.8], [-1.33, 10.69, 10.46], [-5.58, 6.27, 11.06], [-4.19, 8.1, 11.73], [2.78, 3.75, 12.32], [4.14, 5.65, 12.9], [-2.78, 7.48, 13.57], [1.42, 3.07, 14.19], [5.56, 4.99, 14.81], [-4.14, 6.91, 15.44], [2.78, 2.5, 16.06], [4.14, 4.34, 16.72], [-2.78, 6.24, 17.3], [1.36, 1.91, 17.88], [-2.78, 9.97, 18.54], [6.98, 5.56, 19.16], [-5.56, 7.48, 19.79], [4.2, 3.18, 20.41], [2.78, 4.99, 21.03], [-6.98, 6.82, 21.7], [-2.78, 8.72, 22.27], [-1.42, 10.62, 22.85], [-5.56, 6.23, 23.52], [-4.14, 8.04, 24.14], [2.78, 3.74, 24.76], [4.2, 5.66, 25.39], [-2.83, 7.42, 26.08], [-1.4, 9.25, 26.65], [5.6, 4.94, 27.17], [-4.38, 6.92, 27.83], [2.74, 2.6, 28.66], [4.39, 4.29, 29.1], [-0.11, 12.32, 29.73], [1.19, 1.92, 30.36], [-1.98, 10.43, 30.5], [1.17, 5.48, 6.77], [5.97, 7.25, 7.89], [-1.32, 3.12, 7.78], [-2.79, 4.89, 8.5], [4.09, 6.81, 9.22], [-0.0, 2.62, 9.8], [1.45, 4.46, 10.46], [5.55, 6.27, 11.06], [-1.41, 1.88, 11.73], [-2.78, 3.75, 12.32], [-1.42, 5.65, 12.9], [-0.0, 1.26, 13.57], [4.2, 9.3, 14.19], [-0.0, 4.99, 14.81], [6.98, 6.91, 15.44], [-2.78, 2.5, 16.06], [-1.42, 4.34, 16.72], [-0.0, 0.01, 17.3], [4.14, 8.13, 17.88], [-0.0, 3.74, 18.54], [1.42, 5.56, 19.16], [5.56, 7.48, 19.79], [-1.36, 3.18, 20.41], [-2.78, 4.99, 21.03], [4.14, 6.82, 21.7], [-0.0, 2.5, 22.27], [1.36, 4.39, 22.85], [5.56, 6.23, 23.52], [-1.36, 1.82, 24.14], [-2.78, 3.74, 24.76], [-1.36, 5.66, 25.39], [0.02, 1.27, 26.01], [1.42, 3.08, 26.7], [0.06, 4.97, 27.2], [6.92, 6.84, 27.79], [-2.79, 2.46, 28.44], [-1.44, 4.37, 28.94], [3.01, 6.19, 29.8], [4.38, 8.13, 30.44], [-0.16, 3.73, 30.8], [5.31, 6.56, 53.81], [3.22, 5.26, 54.67], [3.23, 4.0, 52.31], [-3.02, 8.6, 52.16], [5.31, 7.06, 49.99], [3.23, 5.45, 50.04], [3.23, 3.97, 47.82], [-3.03, 8.59, 47.82], [5.32, 7.08, 45.63], [3.23, 5.48, 45.63], [3.23, 3.97, 43.44], [-3.03, 8.59, 43.44], [5.32, 7.08, 41.24], [3.23, 5.48, 41.24], [3.23, 3.97, 39.05], [-3.03, 8.59, 39.05], [5.27, 7.04, 36.88], [3.2, 5.44, 36.82], [3.2, 3.89, 34.62], [-2.98, 8.6, 34.62], [5.13, 7.07, 32.51], [3.17, 5.31, 32.39], [-7.21, 6.56, 53.81], [-0.95, 11.49, 54.67], [-0.94, 10.22, 52.31], [1.15, 8.6, 52.16], [-7.2, 7.06, 49.99], [-0.94, 11.67, 50.04], [-0.94, 10.19, 47.82], [1.14, 8.59, 47.82], [1.14, 0.86, 45.63], [-0.94, 11.7, 45.63], [-0.94, 10.19, 43.44], [1.14, 8.59, 43.44], [1.14, 0.86, 41.24], [-0.94, 11.7, 41.24], [-0.94, 10.19, 39.05], [1.14, 8.59, 39.05], [-7.17, 7.02, 36.9], [-0.95, 11.7, 36.84], [-0.97, 10.28, 34.57], [1.18, 8.77, 34.66], [-7.07, 7.06, 32.5], [7.35, 5.62, 32.35], [1.14, 6.56, 53.81], [-0.95, 5.26, 54.67], [-0.94, 4.0, 52.31], [1.15, 2.38, 52.16], [1.14, 7.06, 49.99], [-0.94, 5.45, 50.04], [-0.94, 3.97, 47.82], [1.14, 2.36, 47.82], [1.14, 7.08, 45.63], [-0.94, 5.48, 45.63], [-0.94, 3.97, 43.44], [1.14, 2.36, 43.44], [1.14, 7.08, 41.24], [-0.94, 5.48, 41.24], [-0.94, 3.97, 39.05], [1.14, 2.36, 39.05], [1.17, 7.14, 36.82], [-0.92, 5.52, 36.92], [-0.95, 3.8, 34.91], [1.15, 2.27, 34.73], [1.11, 6.67, 33.11], [-0.91, 5.13, 32.71], [-3.03, 6.56, 53.81], [-5.12, 5.26, 54.67], [-5.11, 4.0, 52.31], [-3.02, 2.38, 52.16], [-3.03, 7.06, 49.99], [-5.11, 5.45, 50.04], [-5.11, 3.97, 47.82], [-3.03, 2.36, 47.82], [-3.03, 7.08, 45.63], [-5.11, 5.48, 45.63], [-5.11, 3.97, 43.44], [-3.03, 2.36, 43.44], [-3.03, 7.08, 41.24], [-5.11, 5.48, 41.24], [-5.11, 3.97, 39.05], [-3.03, 2.36, 39.05], [-3.01, 7.11, 36.84], [-5.07, 5.48, 36.88], [-5.0, 4.11, 34.6], [-3.1, 2.32, 34.72], [-2.71, 6.99, 32.52], [-4.94, 5.56, 32.39]], "relaxed_positions_A": [[-4.39, 5.48, 6.77], [0.41, 7.25, 7.89], [1.46, 9.34, 7.78], [-0.01, 11.12, 8.5], [-1.47, 6.81, 9.22], [2.78, 8.85, 9.8], [-4.11, 4.46, 10.46], [-0.01, 6.27, 11.06], [1.38, 8.1, 11.73], [0.0, 9.97, 12.32], [-6.98, 5.65, 12.9], [2.78, 7.48, 13.57], [-1.36, 9.3, 14.19], [-5.56, 4.99, 14.81], [1.42, 6.91, 15.44], [0.0, 8.73, 16.06], [1.36, 10.56, 16.72], [2.78, 6.24, 17.3], [-1.42, 8.13, 17.88], [2.78, 9.97, 18.54], [-4.14, 5.56, 19.16], [0.0, 7.48, 19.79], [1.42, 9.4, 20.41], [0.0, 11.21, 21.03], [-1.42, 6.82, 21.7], [2.78, 8.72, 22.27], [-4.2, 4.39, 22.85], [0.0, 6.23, 23.52], [1.42, 8.04, 24.14], [0.0, 9.96, 24.76], [-6.92, 5.66, 25.39], [2.71, 7.42, 26.09], [4.13, 9.27, 26.64], [-5.6, 4.9, 27.23], [1.35, 6.83, 27.99], [-0.1, 8.66, 28.58], [1.4, 10.46, 29.12], [-2.48, 6.51, 29.2], [-1.48, 8.09, 30.66], [3.13, 10.08, 30.67], [6.73, 5.48, 6.77], [-5.15, 7.25, 7.89], [-4.1, 9.34, 7.78], [2.77, 4.89, 8.5], [-7.04, 6.81, 9.22], [-2.78, 8.85, 9.8], [-1.33, 10.69, 10.46], [-5.58, 6.27, 11.06], [-4.19, 8.1, 11.73], [2.78, 3.75, 12.32], [4.14, 5.65, 12.9], [-2.78, 7.48, 13.57], [1.42, 3.07, 14.19], [5.56, 4.99, 14.81], [-4.14, 6.91, 15.44], [2.78, 2.5, 16.06], [4.14, 4.34, 16.72], [-2.78, 6.24, 17.3], [1.36, 1.91, 17.88], [-2.78, 9.97, 18.54], [6.98, 5.56, 19.16], [-5.56, 7.48, 19.79], [4.2, 3.18, 20.41], [2.78, 4.99, 21.03], [-6.98, 6.82, 21.7], [-2.78, 8.72, 22.27], [-1.42, 10.62, 22.85], [-5.56, 6.23, 23.52], [-4.14, 8.04, 24.14], [2.78, 3.74, 24.76], [4.2, 5.66, 25.39], [-2.83, 7.43, 26.06], [-1.39, 9.25, 26.66], [5.6, 4.94, 27.17], [-4.38, 6.92, 27.81], [2.76, 2.59, 28.68], [4.4, 4.29, 29.12], [-0.11, 12.32, 29.72], [1.17, 1.92, 30.34], [-1.93, 10.42, 30.48], [1.17, 5.48, 6.77], [5.97, 7.25, 7.89], [-1.32, 3.12, 7.78], [-2.79, 4.89, 8.5], [4.09, 6.81, 9.22], [-0.0, 2.62, 9.8], [1.45, 4.46, 10.46], [5.55, 6.27, 11.06], [-1.41, 1.88, 11.73], [-2.78, 3.75, 12.32], [-1.42, 5.65, 12.9], [0.0, 1.26, 13.57], [4.2, 9.3, 14.19], [0.0, 4.99, 14.81], [6.98, 6.91, 15.44], [-2.78, 2.5, 16.06], [-1.42, 4.34, 16.72], [0.0, 0.01, 17.3], [4.14, 8.13, 17.88], [0.0, 3.74, 18.54], [1.42, 5.56, 19.16], [5.56, 7.48, 19.79], [-1.36, 3.18, 20.41], [-2.78, 4.99, 21.03], [4.14, 6.82, 21.7], [0.0, 2.5, 22.27], [1.36, 4.39, 22.85], [5.56, 6.23, 23.52], [-1.36, 1.82, 24.14], [-2.78, 3.74, 24.76], [-1.36, 5.66, 25.39], [0.02, 1.28, 26.01], [1.43, 3.08, 26.71], [0.05, 4.96, 27.2], [6.92, 6.84, 27.79], [-2.8, 2.46, 28.45], [-1.43, 4.35, 28.95], [3.02, 6.21, 29.76], [4.35, 8.13, 30.44], [-0.2, 3.71, 30.84], [5.32, 6.56, 53.83], [3.24, 5.26, 54.69], [3.25, 4.0, 52.34], [-3.01, 8.6, 52.18], [5.33, 7.06, 50.01], [3.24, 5.45, 50.07], [3.24, 3.97, 47.85], [-3.01, 8.59, 47.85], [5.33, 7.08, 45.66], [3.24, 5.47, 45.66], [3.24, 3.97, 43.46], [-3.01, 8.59, 43.46], [5.33, 7.08, 41.27], [3.24, 5.47, 41.27], [3.24, 3.97, 39.07], [-3.01, 8.59, 39.07], [5.29, 7.05, 36.89], [3.21, 5.44, 36.84], [3.2, 3.89, 34.66], [-2.97, 8.61, 34.65], [5.15, 7.08, 32.51], [3.22, 5.28, 32.39], [-7.19, 6.56, 53.83], [-0.93, 11.48, 54.69], [-0.93, 10.22, 52.34], [1.16, 8.6, 52.18], [-7.19, 7.06, 50.01], [-0.93, 11.67, 50.07], [-0.93, 10.19, 47.85], [1.16, 8.59, 47.85], [1.16, 0.86, 45.66], [-0.93, 11.7, 45.66], [-0.93, 10.19, 43.46], [1.16, 8.59, 43.46], [1.16, 0.86, 41.27], [-0.93, 11.7, 41.27], [-0.93, 10.19, 39.07], [1.16, 8.59, 39.07], [-7.17, 7.02, 36.93], [-0.94, 11.69, 36.85], [-0.96, 10.27, 34.58], [1.2, 8.76, 34.66], [-7.08, 7.08, 32.5], [7.36, 5.62, 32.35], [1.15, 6.56, 53.83], [-0.93, 5.26, 54.69], [-0.93, 4.0, 52.34], [1.16, 2.37, 52.18], [1.16, 7.06, 50.01], [-0.93, 5.45, 50.07], [-0.93, 3.97, 47.85], [1.16, 2.36, 47.85], [1.16, 7.08, 45.66], [-0.93, 5.47, 45.66], [-0.93, 3.97, 43.46], [1.16, 2.36, 43.46], [1.16, 7.08, 41.27], [-0.93, 5.47, 41.27], [-0.93, 3.97, 39.07], [1.16, 2.36, 39.07], [1.17, 7.13, 36.85], [-0.91, 5.52, 36.94], [-0.93, 3.82, 34.92], [1.16, 2.27, 34.74], [1.16, 6.66, 33.1], [-0.89, 5.16, 32.71], [-3.02, 6.56, 53.83], [-5.1, 5.26, 54.69], [-5.1, 4.0, 52.34], [-3.01, 2.37, 52.18], [-3.01, 7.06, 50.01], [-5.1, 5.45, 50.07], [-5.1, 3.97, 47.85], [-3.01, 2.36, 47.85], [-3.01, 7.08, 45.66], [-5.1, 5.47, 45.66], [-5.1, 3.97, 43.46], [-3.01, 2.36, 43.46], [-3.01, 7.08, 41.27], [-5.1, 5.47, 41.27], [-5.1, 3.97, 39.07], [-3.01, 2.36, 39.07], [-3.0, 7.11, 36.87], [-5.07, 5.47, 36.9], [-4.99, 4.11, 34.62], [-3.07, 2.33, 34.72], [-2.72, 7.0, 32.55], [-4.94, 5.58, 32.41]], "largest_force_eV_per_A": 0.021}, "run_times": ["structure search with the learned potential PET-MAD and D3 (208 atoms): 471 s on 16 vCPUs (AMD EPYC).", "r²SCAN+rVV10 potentials and edges of a bulk crystal in our DFT code, 2 runs (2 to 8 atoms): 8 to 9 s each on 16 vCPUs (AMD EPYC, Intel Xeon).", "HSE06 band edges of a bulk crystal in our DFT code, 2 runs (2 to 8 atoms): 12 to 15 s each on 16 vCPUs (AMD EPYC).", "r²SCAN+rVV10 relaxation of a slab in our DFT code, 6 runs (88 to 208 atoms): 100 to 4,360 s each on 16 vCPUs (AMD EPYC, Intel Xeon).", "r²SCAN+rVV10 single point of a slab in our DFT code, 5 runs (88 to 208 atoms): 43 to 492 s each on 16 vCPUs (Intel Xeon)."]}